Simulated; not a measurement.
{"series": "Selective deposition: each precursor on a layer of SiMe₂(tBu)(NMe₂) [(tert-butyl)(dimethylamino)dimethylsilane] on methylated amorphous SiO₂ (a model of SiOCH), with 2.8 Si–CH₃ and 1.4 OH per nm²", "what_changes": "the precursor", "about": "These values are gathered from the members' own records, and the series may have further members that aren't given here. A pair of members is compared in the methods that have both. The methods disagree on it if two put it in opposite orders, each by more than any stated margin, and it's otherwise too close to tell if one is within that margin. Signs are counted likewise. A percentage is null where the mean size is within the margin. Agreement between methods doesn't show that they're right.", "quantities": [{"quantity": "the whole precursor's adsorption energy on the full layer, in eV", "methods_and_checks": ["Plane-wave PAW DFT on slabs in the DFT code. Learned potentials proposed the structures, r²SCAN+rVV10 converged them, and any other method is a single point on those. Energies have no zero-point terms. Each member has the fastest of its searched reactions, by transition-state theory at 250 °C and 10 Pa, so the sort can change along the series. A product can fall back until its by-product leaves, or until a further step uses it up, which is assumed to take a second. An H atom that splits off an arriving molecule on a metal is assumed not to return. The layer is one packing in a small periodic cell, on an ideal slab, and a missing molecule repeats in every cell. A real layer has a range of gaps, and boundaries and dirt, and can spread aside to make room. A co-reactant can also change it, as by hydrolysing a silane's remaining ligands. So these numbers don't say whether a real film grows. No barrier in a layer has been checked against a measurement. Forty cases on layers were searched again, from another seed and with twice the effort. In r²SCAN+rVV10, 76 bound states moved by 0.06 eV on average (5% of the binding), and three were lower by 0.2 to 0.9 eV. 126 reactions' tops moved by 0.15 eV (13% of their mean distance from the gas's level): 12 were lower by 0.2 to 1.3 eV, and 14 higher by 0.2 to 1.0. So the fastest rate at 250 °C moved over a hundredfold on 17 of 75 faces. Both searches share their potentials and their rules for sites, and can miss the same path. These are calculated steps on ideal slabs, and no forecast of whether or where a film grows, even where the methods agree. A rule that we built on such steps called 22 of 50 published cases of selective deposition rightly (44%), where always saying “no selectivity” gets 25."], "members": [{"member": "Ru(EtCp)₂ [bis(ethylcyclopentadienyl)ruthenium]", "r²SCAN+rVV10": -0.81, "rev-vdW-DF2": -0.75, "optB88-vdW": -1.09, "HSE06-D3(BJ)": -0.92, "ωB97M-V": -0.93}, {"member": "Ru(tmm)(CO)₃ [tricarbonyl(trimethylenemethane)ruthenium]", "r²SCAN+rVV10": -0.58, "rev-vdW-DF2": -0.52, "optB88-vdW": -0.77, "HSE06-D3(BJ)": -0.64, "ωB97M-V": -0.63}], "agreement": {"margin": 0.1, "all methods": {"on_each_member's_sign": {"agree": 2, "disagree": 0}, "on_each_pair's_order": {"agree": 1, "disagree": 0}}, "rev-vdW-DF2 against r²SCAN+rVV10": {"on_each_member's_sign": {"agree": 2, "disagree": 0}, "on_each_pair's_order": {"agree": 1, "disagree": 0}, "mean_difference": 0.06, "mean_absolute_difference_as_percent_of_the_mean_size": 8.6, "mean_absolute_difference_in_changes_between_members_as_percent_of_their_mean_size": 0.0}, "optB88-vdW against r²SCAN+rVV10": {"on_each_member's_sign": {"agree": 2, "disagree": 0}, "on_each_pair's_order": {"agree": 1, "disagree": 0}, "mean_difference": -0.235, "mean_absolute_difference_as_percent_of_the_mean_size": 33.8, "mean_absolute_difference_in_changes_between_members_as_percent_of_their_mean_size": 39.1}, "HSE06-D3(BJ) against r²SCAN+rVV10": {"on_each_member's_sign": {"agree": 2, "disagree": 0}, "on_each_pair's_order": {"agree": 1, "disagree": 0}, "mean_difference": -0.085, "mean_absolute_difference_as_percent_of_the_mean_size": 12.2, "mean_absolute_difference_in_changes_between_members_as_percent_of_their_mean_size": 21.7}, "ωB97M-V against r²SCAN+rVV10": {"on_each_member's_sign": {"agree": 2, "disagree": 0}, "on_each_pair's_order": {"agree": 1, "disagree": 0}, "mean_difference": -0.085, "mean_absolute_difference_as_percent_of_the_mean_size": 12.2, "mean_absolute_difference_in_changes_between_members_as_percent_of_their_mean_size": 30.4}}}, {"quantity": "the energy of the fastest reaction's top on the full layer, from the reactants, in eV", "methods_and_checks": ["Plane-wave PAW DFT on slabs in the DFT code. Learned potentials proposed the structures, r²SCAN+rVV10 converged them, and any other method is a single point on those. Energies have no zero-point terms. Each member has the fastest of its searched reactions, by transition-state theory at 250 °C and 10 Pa, so the sort can change along the series. A product can fall back until its by-product leaves, or until a further step uses it up, which is assumed to take a second. An H atom that splits off an arriving molecule on a metal is assumed not to return. The layer is one packing in a small periodic cell, on an ideal slab, and a missing molecule repeats in every cell. A real layer has a range of gaps, and boundaries and dirt, and can spread aside to make room. A co-reactant can also change it, as by hydrolysing a silane's remaining ligands. So these numbers don't say whether a real film grows. No barrier in a layer has been checked against a measurement. Forty cases on layers were searched again, from another seed and with twice the effort. In r²SCAN+rVV10, 76 bound states moved by 0.06 eV on average (5% of the binding), and three were lower by 0.2 to 0.9 eV. 126 reactions' tops moved by 0.15 eV (13% of their mean distance from the gas's level): 12 were lower by 0.2 to 1.3 eV, and 14 higher by 0.2 to 1.0. So the fastest rate at 250 °C moved over a hundredfold on 17 of 75 faces. Both searches share their potentials and their rules for sites, and can miss the same path. These are calculated steps on ideal slabs, and no forecast of whether or where a film grows, even where the methods agree. A rule that we built on such steps called 22 of 50 published cases of selective deposition rightly (44%), where always saying “no selectivity” gets 25."], "members": [{"member": "Ru(EtCp)₂ [bis(ethylcyclopentadienyl)ruthenium]", "note": "O–H* + Ru(EtCp)₂ → O–Ru(EtCp)* + EtCpH.", "r²SCAN+rVV10": 1.81, "rev-vdW-DF2": 1.85, "optB88-vdW": 1.35, "HSE06-D3(BJ)": 1.89, "ωB97M-V": 1.98}, {"member": "Ru(tmm)(CO)₃ [tricarbonyl(trimethylenemethane)ruthenium]", "note": "O–H* + Ru(tmm)(CO)₃ → O–Ru(CO)₃(tmm·H)*.", "r²SCAN+rVV10": 1.21, "rev-vdW-DF2": 1.31, "optB88-vdW": 0.98, "HSE06-D3(BJ)": 1.25, "ωB97M-V": 1.33}], "agreement": {"margin": 0.1, "all methods": {"on_each_member's_sign": {"agree": 2, "disagree": 0}, "on_each_pair's_order": {"agree": 1, "disagree": 0}}, "rev-vdW-DF2 against r²SCAN+rVV10": {"on_each_member's_sign": {"agree": 2, "disagree": 0}, "on_each_pair's_order": {"agree": 1, "disagree": 0}, "mean_difference": 0.07, "mean_absolute_difference_as_percent_of_the_mean_size": 4.6, "mean_absolute_difference_in_changes_between_members_as_percent_of_their_mean_size": 10.0}, "optB88-vdW against r²SCAN+rVV10": {"on_each_member's_sign": {"agree": 2, "disagree": 0}, "on_each_pair's_order": {"agree": 1, "disagree": 0}, "mean_difference": -0.345, "mean_absolute_difference_as_percent_of_the_mean_size": 22.8, "mean_absolute_difference_in_changes_between_members_as_percent_of_their_mean_size": 38.3}, "HSE06-D3(BJ) against r²SCAN+rVV10": {"on_each_member's_sign": {"agree": 2, "disagree": 0}, "on_each_pair's_order": {"agree": 1, "disagree": 0}, "mean_difference": 0.06, "mean_absolute_difference_as_percent_of_the_mean_size": 4.0, "mean_absolute_difference_in_changes_between_members_as_percent_of_their_mean_size": 6.7}, "ωB97M-V against r²SCAN+rVV10": {"on_each_member's_sign": {"agree": 2, "disagree": 0}, "on_each_pair's_order": {"agree": 1, "disagree": 0}, "mean_difference": 0.145, "mean_absolute_difference_as_percent_of_the_mean_size": 9.6, "mean_absolute_difference_in_changes_between_members_as_percent_of_their_mean_size": 8.3}}}]}